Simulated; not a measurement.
{"series": "The size of an interstitial Ir in crystals with a gap, at the charge +1", "what_changes": "the host", "about": "These values are gathered from the members' own records, and the series may have further members that aren't given here. A pair of members is compared in the methods that have both. The methods disagree on it if two put it in opposite orders, each by more than any stated margin, and it's otherwise too close to tell if one is within that margin. Signs are counted likewise. A percentage is null where the mean size is within the margin. Agreement between methods doesn't show that they're right.", "quantities": [{"quantity": "the relaxation volume with the Fermi level tied to the conduction band's edge, in Å³", "methods_and_checks": ["Plane-wave PAW DFT, from supercells' stresses, with each method on its own lattice. Against measurements, and as a share of their mean size, HSE06 missed the volumes of 12 dopants in Si, Ge, GaAs and diamond by 20% on average, the pressure shifts of 16 levels in Si, Ge, GaAs and InP by 19%, and the traceless dipoles of 6 defects in Si and diamond by 26%, with every clear sign right. Most of those levels' shifts are largely the band's own. No other host was checked, and so no oxide or nitride."], "members": [{"member": "4H-SiC", "HSE06": 21.0, "DD-r²SCAN": 21.4, "r²SCAN": 21.7}, {"member": "monoclinic HfO2", "HSE06": 11.3, "DD-r²SCAN": 13.3, "r²SCAN": 13.4}, {"member": "silicon", "HSE06": 10.8, "DD-r²SCAN": 10.9, "r²SCAN": 10.8}, {"member": "wurtzite GaN", "HSE06": 28.3, "DD-r²SCAN": 27.9, "r²SCAN": 28.4}, {"member": "zinc-blende GaAs", "HSE06": 38.1, "DD-r²SCAN": 37.9, "r²SCAN": 37.9}, {"member": "α-Al2O3", "HSE06": 28.3, "DD-r²SCAN": 27.7, "r²SCAN": 28.7}, {"member": "α-quartz", "note": "This volume may depend on the supercell."}, {"member": "β-Si3N4", "HSE06": 5.4, "DD-r²SCAN": 5.6, "r²SCAN": 5.8}]}]}